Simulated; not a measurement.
{"material": "I-42d MgGeAs₂(100) on Fm-3m ZrO₂(111)", "family": "junctions of semiconductors and insulators", "design": {"substrate": "ZrO2 Fm-3m", "film": "MgGeAs2", "fit": 1}, "method": "One abrupt interface between two stoichiometric slabs in vacuum, at 0 K, with the film strained to the substrate. Each crystal was relaxed beforehand in r²SCAN+rVV10 in VASP. The learned potential PET-MAD ranked its faces and endings, and with D3 chose the arrangement, and but for a ferromagnet set the film's thinning and inner displacements and each slab's far face, which DFT holds as they are. r²SCAN+rVV10 in our DFT code (PAW, 480 eV, dipole correction) relaxed up to 6 Å on each side of the interface, and the same atoms of each slab alone, for up to three pairs of endings. The values are those of the pair with the highest work of separation less what its two cuts cost in the potential. Band edges are those of the unstrained bulk crystals in HSE06, plus any spin–orbit shift from r²SCAN in VASP, lined up by the atoms' potentials in each slab's middle, and followed to the interface along any field there.", "check_against_measurements": {"summary": "The valence offsets were compared with published measurements on 103 pairs, whatever face was measured, and the conduction offsets on 40, many of them derived from measured gaps. They were 0.91 and 0.93 eV off (root mean square). Half of the valence offsets were within 0.38 eV, but 19 missed by over 1 eV, and the worst by 3.9 eV. Sorted afterwards, those with a face that is said to be made neutral by a partly filled plane, or with a warning of a field, did no better than predicting no change, and those with a gap of over 6 eV were about 1.2 eV off. The work and the dipole are unchecked. About a fifth of the library was added after this comparison: most of its magnets, ordered alloys and semimetals, every crystal of over 24 atoms, and those with Pr, Nd or a noble gas.", "properties": {"valence offset": {"bar": "missed, with a mean error in a change of 0.92 eV, against a bar of 0.35 and 1.76 for predicting no change", "least_change_taken_as_resolved": "0.95 eV"}, "conduction offset": {"bar": "missed, with a mean error in a change of 0.70 eV, against a bar of 0.35 and 1.42 for predicting no change", "least_change_taken_as_resolved": "0.95 eV"}}}, "warnings": ["Nothing tests whether the two crystals would react, or whether this interface could be grown. Other faces, endings or oxygen contents can give very different values."], "caution": "Some of these results are doubtful; see the notes after them.", "substrate": {"formula": "ZrO2", "space_group": "Fm-3m", "lattice_lengths_A": [5.081, 5.081, 5.081], "face": "(111)", "cells_in_the_ending": 1, "outer_planes_before_relaxing": "O, Zr at 0.7 Å, O at 1.5 Å, O at 2.9 Å", "hse06_gap_eV": 5.0, "spin_orbit_coupling_included": true, "bare_ionisation_energy_eV": 7.88, "bare_electron_affinity_eV": 2.88}, "film": {"formula": "MgGeAs2", "space_group": "I-42d", "lattice_lengths_A": [5.944, 5.944, 11.071], "face": "(100)", "cells_in_the_ending": 1, "outer_planes_before_relaxing": "As₂, Mg₂Ge₂ at 1.5 Å, As₄ at 3.0 Å", "hse06_gap_eV": 1.51, "spin_orbit_coupling_included": true, "bare_ionisation_energy_eV": 5.35, "bare_electron_affinity_eV": 3.83}, "fit": "1 cell of MgGeAs₂(100) on 6 of ZrO₂(111), with [010] along [1-21], in 67.1 Å² and 190 atoms; the film is strained by +4.7% and −2.6% in the plane and −0.8% along its normal", "values": {"valence_offset_eV": 3.13, "conduction_offset_eV": -0.35, "work_of_separation_J_per_m2": 0.87, "shortest_distance_across_A": 1.97, "interface_dipole_eV": 0.6, "alignment": "straddling (type I), with the lower conduction edge in MgGeAs₂ and the higher valence edge in MgGeAs₂"}, "standard_errors": {}, "definitions": {"valence_offset_eV": "The film's valence edge less the substrate's.", "conduction_offset_eV": "The film's conduction edge less the substrate's.", "work_of_separation_J_per_m2": "The energy to part the interface into two relaxed slabs, with the film still strained.", "shortest_distance_across_A": "The shortest distance between an atom of the substrate and one of the film.", "interface_dipole_eV": "How far joining raises the film's levels against the substrate's, from where a common vacuum level puts them."}, "search": ["the learned potential PET-MAD, with D3's dispersion, relaxed 32 placings of 2 pairs of endings, and has a work of separation of 1.01 J/m² for this one", "ZrO₂ ends, before relaxing and in one cell of its face, in O, Zr at 0.7 Å, O at 1.5 Å, O at 2.9 Å", "MgGeAs₂ ends, before relaxing and in one cell of its face, in As₂, Mg₂Ge₂ at 1.5 Å, As₄ at 3.0 Å"], "other_endings": ["in the same DFT with MgGeAs₂ ending in MgGe, As₄ at 1.5 Å, Mg₂Ge₂ at 3.0 Å, which ranks 0.19 J/m² behind: valence offset +3.33 eV, conduction offset −0.15 eV, dipole +0.56 eV and work of separation 0.72 J/m²"], "bonding": "shortest distance across 1.97 Å (Mg–O, the film's atom first); contacts within 1.17 times their covalent radii and 0.7 Å of both atoms' shortest: Mg–O 4.5 per nm² at 1.97–2.10 Å, As–Zr 3.0 per nm² at 2.74–2.77 Å, Ge–Zr 1.5 per nm² at 3.26 Å", "structure": {"cell_A": [[0.0, 6.223, 0.0], [-10.778, 0.0, 0.0], [0.0, 0.0, 57.6]], "symbols": "O Zr O O Zr O O Zr O O Zr O O Zr O O Zr O O Zr O O Zr O O Zr O O Zr O O Zr O O Zr O O Zr O O Zr O O Zr O O Zr O O Zr O O Zr O O Zr O O Zr O O Zr O O Zr O O Zr O O Zr O O Zr O O Zr O O Zr O O Zr O O Zr O O Zr O O Zr O O Zr O O Zr O O Zr O O Zr O O Zr O O Zr O O Zr O O Zr O O Zr O O Zr O O Zr O As As Mg Mg Ge Ge As As As As Mg Mg Ge Ge As As As As Mg Mg Ge Ge As As As As Mg Mg Ge Ge As As As As Mg Mg Ge Ge As As As As Mg Mg Ge Ge As As As As Mg Mg Ge Ge As As As As Mg Mg Ge Ge As As", "substrate_atoms": 126, "positions_from_the_learned_potential_A": [[-7.18, 2.07, 6.97], [-7.19, 6.21, 7.76], [-5.39, 1.04, 8.5], [-7.18, 6.22, 9.91], [-5.39, 1.03, 10.66], [-7.18, 2.07, 11.38], [-5.39, 1.04, 12.85], [-7.19, 2.07, 13.59], [-7.19, 0.0, 14.32], [-7.19, 2.07, 15.79], [-7.19, 0.0, 16.52], [-5.39, 1.04, 17.25], [-7.19, 0.0, 18.72], [-5.39, 1.04, 19.45], [-7.19, 2.07, 20.19], [-5.4, 1.05, 21.68], [-7.15, 2.06, 22.32], [-7.26, 6.15, 23.15], [-6.93, 1.86, 24.76], [-7.44, 5.95, 25.27], [-4.71, 1.5, 26.53], [-8.98, 5.19, 6.97], [-8.98, 3.1, 7.76], [-7.18, 4.15, 8.5], [-8.98, 3.11, 9.91], [-7.19, 4.15, 10.66], [-8.98, 5.18, 11.38], [-7.19, 4.15, 12.85], [-8.98, 5.19, 13.59], [-8.98, 3.11, 14.32], [-8.98, 5.19, 15.79], [-8.98, 3.11, 16.52], [-7.19, 4.15, 17.25], [-8.98, 3.11, 18.72], [-7.19, 4.15, 19.45], [-8.98, 5.19, 20.19], [-7.19, 4.15, 21.64], [-9.0, 5.19, 22.34], [-8.85, 2.94, 23.1], [-9.13, 4.86, 24.65], [-8.71, 2.86, 25.24], [-7.1, 4.04, 26.04], [-3.59, 2.07, 6.97], [-3.59, 6.21, 7.76], [-1.79, 1.04, 8.5], [-3.59, 6.22, 9.91], [-1.8, 1.03, 10.66], [-3.59, 2.07, 11.38], [-1.8, 1.04, 12.85], [-3.59, 2.07, 13.59], [-3.59, 0.0, 14.32], [-3.59, 2.07, 15.79], [-3.59, 0.0, 16.52], [-1.8, 1.04, 17.25], [-3.59, 0.0, 18.72], [-1.8, 1.04, 19.45], [-3.59, 2.07, 20.19], [-1.79, 1.01, 21.66], [-3.56, 2.1, 22.34], [-3.63, 0.09, 23.14], [-3.58, 2.25, 24.49], [-3.6, 0.14, 25.27], [-1.82, 1.08, 26.01], [-5.39, 5.19, 6.97], [-5.39, 3.1, 7.76], [-3.59, 4.15, 8.5], [-5.39, 3.11, 9.91], [-3.6, 4.15, 10.66], [-5.39, 5.18, 11.38], [-3.59, 4.15, 12.85], [-5.39, 5.19, 13.59], [-5.39, 3.11, 14.32], [-5.39, 5.19, 15.79], [-5.39, 3.11, 16.52], [-3.59, 4.15, 17.25], [-5.39, 3.11, 18.72], [-3.59, 4.15, 19.45], [-5.39, 5.19, 20.19], [-3.61, 4.19, 21.7], [-5.41, 5.2, 22.38], [-5.47, 3.21, 23.2], [-5.36, 5.34, 24.72], [-5.3, 3.19, 25.35], [-3.51, 4.36, 26.38], [-10.77, 2.07, 6.97], [-0.0, 6.21, 7.76], [-8.98, 1.04, 8.5], [-10.78, 6.22, 9.91], [-8.99, 1.03, 10.66], [-10.78, 2.07, 11.38], [-8.98, 1.04, 12.85], [0.0, 2.07, 13.59], [-0.0, 0.0, 14.32], [0.0, 2.07, 15.79], [-0.0, 0.0, 16.52], [-8.98, 1.04, 17.25], [-0.0, 0.0, 18.72], [-8.98, 1.04, 19.45], [0.0, 2.07, 20.19], [-8.99, 0.97, 21.63], [-10.74, 2.07, 22.42], [-10.77, 0.11, 23.26], [-10.77, 2.45, 24.65], [-0.19, 6.16, 25.42], [-9.14, 0.86, 25.66], [-1.79, 5.19, 6.97], [-1.8, 3.1, 7.76], [-10.78, 4.15, 8.5], [-1.8, 3.11, 9.91], [-0.0, 4.15, 10.66], [-1.8, 5.18, 11.38], [-0.0, 4.15, 12.85], [-1.8, 5.19, 13.59], [-1.8, 3.11, 14.32], [-1.8, 5.19, 15.79], [-1.8, 3.11, 16.52], [-0.0, 4.15, 17.25], [-1.8, 3.11, 18.72], [0.0, 4.15, 19.45], [-1.8, 5.19, 20.19], [-10.75, 4.2, 21.73], [-1.8, 5.22, 22.35], [-1.77, 3.09, 23.03], [-1.9, 5.17, 24.46], [-1.78, 3.17, 25.2], [-0.69, 4.46, 26.55], [-1.92, 5.76, 50.63], [-3.51, 3.89, 50.48], [-6.89, 0.89, 48.62], [-0.19, 4.92, 48.88], [-2.65, 1.52, 49.11], [-5.23, 5.05, 49.12], [-3.89, 0.15, 47.51], [-6.38, 3.32, 47.76], [-1.0, 2.76, 47.74], [-9.09, 6.15, 47.53], [-2.4, 4.58, 46.2], [-5.25, 1.68, 46.0], [-7.79, 4.54, 46.18], [-10.45, 1.49, 46.15], [-9.13, 3.04, 44.81], [-1.04, 0.1, 44.67], [-6.43, 5.97, 44.67], [-3.73, 3.04, 44.53], [-7.76, 1.48, 43.2], [-10.49, 4.59, 43.2], [-2.4, 1.48, 43.2], [-5.07, 4.59, 43.2], [-3.74, 6.15, 41.86], [-6.43, 3.21, 41.72], [-1.04, 2.86, 41.72], [-9.12, 6.15, 41.58], [-2.37, 4.59, 40.25], [-5.1, 1.48, 40.25], [-7.79, 4.59, 40.25], [-10.46, 1.48, 40.25], [-9.13, 3.04, 38.91], [-1.04, 0.1, 38.77], [-6.43, 5.97, 38.77], [-3.73, 3.04, 38.63], [-7.76, 1.48, 37.3], [-10.49, 4.59, 37.3], [-2.4, 1.48, 37.3], [-5.07, 4.59, 37.3], [-3.74, 6.15, 35.96], [-6.43, 3.21, 35.82], [-1.04, 2.86, 35.82], [-9.12, 6.15, 35.68], [-2.37, 4.59, 34.35], [-5.1, 1.48, 34.35], [-7.79, 4.59, 34.35], [-10.46, 1.48, 34.35], [-9.13, 3.04, 33.01], [-1.04, 0.1, 32.87], [-6.43, 5.97, 32.88], [-3.73, 3.04, 32.74], [-7.73, 1.48, 31.36], [-0.19, 4.15, 31.53], [-2.47, 1.45, 31.37], [-4.99, 4.64, 31.4], [-3.58, 6.03, 29.96], [-6.27, 3.26, 29.95], [-1.32, 2.7, 29.67], [-9.56, 5.97, 30.54], [-2.17, 4.64, 27.93], [-4.98, 1.44, 28.45], [-8.12, 4.59, 29.1], [-10.77, 0.9, 28.67], [-8.94, 2.39, 28.0], [-7.3, 0.43, 27.98]], "relaxed_positions_A": [[-7.18, 2.07, 6.97], [-7.19, 6.21, 7.76], [-5.39, 1.04, 8.5], [-7.18, 6.22, 9.91], [-5.39, 1.03, 10.66], [-7.18, 2.07, 11.38], [-5.39, 1.04, 12.85], [-7.19, 2.07, 13.59], [-7.19, 0.0, 14.32], [-7.19, 2.07, 15.79], [-7.19, 0.0, 16.52], [-5.39, 1.04, 17.25], [-7.19, 0.0, 18.72], [-5.39, 1.04, 19.45], [-7.19, 2.07, 20.19], [-5.39, 1.04, 21.66], [-7.14, 2.05, 22.36], [-7.28, 6.15, 23.13], [-6.91, 1.86, 24.72], [-7.44, 5.96, 25.27], [-4.68, 1.5, 26.54], [-8.98, 5.19, 6.97], [-8.98, 3.1, 7.76], [-7.18, 4.15, 8.5], [-8.98, 3.11, 9.91], [-7.19, 4.15, 10.66], [-8.98, 5.18, 11.38], [-7.19, 4.15, 12.85], [-8.98, 5.19, 13.59], [-8.98, 3.11, 14.32], [-8.98, 5.19, 15.79], [-8.98, 3.11, 16.52], [-7.19, 4.15, 17.25], [-8.98, 3.11, 18.72], [-7.19, 4.15, 19.45], [-8.98, 5.19, 20.19], [-7.18, 4.15, 21.62], [-9.01, 5.18, 22.38], [-8.84, 2.96, 23.06], [-9.15, 4.84, 24.67], [-8.7, 2.85, 25.27], [-7.08, 4.04, 26.02], [-3.59, 2.07, 6.97], [-3.59, 6.21, 7.76], [-1.79, 1.04, 8.5], [-3.59, 6.22, 9.91], [-1.8, 1.03, 10.66], [-3.59, 2.07, 11.38], [-1.8, 1.04, 12.85], [-3.59, 2.07, 13.59], [-3.59, 0.0, 14.32], [-3.59, 2.07, 15.79], [-3.59, 0.0, 16.52], [-1.8, 1.04, 17.25], [-3.59, 0.0, 18.72], [-1.8, 1.04, 19.45], [-3.59, 2.07, 20.19], [-1.79, 1.01, 21.64], [-3.56, 2.1, 22.36], [-3.6, 0.09, 23.15], [-3.59, 2.26, 24.48], [-3.6, 0.13, 25.29], [-1.8, 1.07, 25.94], [-5.39, 5.19, 6.97], [-5.39, 3.1, 7.76], [-3.59, 4.15, 8.5], [-5.39, 3.11, 9.91], [-3.6, 4.15, 10.66], [-5.39, 5.18, 11.38], [-3.59, 4.15, 12.85], [-5.39, 5.19, 13.59], [-5.39, 3.11, 14.32], [-5.39, 5.19, 15.79], [-5.39, 3.11, 16.52], [-3.59, 4.15, 17.25], [-5.39, 3.11, 18.72], [-3.59, 4.15, 19.45], [-5.39, 5.19, 20.19], [-3.62, 4.2, 21.68], [-5.41, 5.2, 22.4], [-5.46, 3.21, 23.18], [-5.36, 5.35, 24.68], [-5.28, 3.2, 25.37], [-3.55, 4.37, 26.37], [-10.77, 2.07, 6.97], [-0.0, 6.21, 7.76], [-8.98, 1.04, 8.5], [-10.78, 6.22, 9.91], [-8.99, 1.03, 10.66], [-10.78, 2.07, 11.38], [-8.98, 1.04, 12.85], [0.0, 2.07, 13.59], [0.0, 0.0, 14.32], [0.0, 2.07, 15.79], [0.0, 0.0, 16.52], [-8.98, 1.04, 17.25], [0.0, 0.0, 18.72], [-8.98, 1.04, 19.45], [0.0, 2.07, 20.19], [-9.0, 0.96, 21.62], [-10.73, 2.07, 22.46], [-10.78, 0.11, 23.28], [-10.75, 2.56, 24.6], [-0.19, 6.08, 25.51], [-9.17, 0.86, 25.54], [-1.79, 5.19, 6.97], [-1.8, 3.1, 7.76], [-10.78, 4.15, 8.5], [-1.8, 3.11, 9.91], [-0.0, 4.15, 10.66], [-1.8, 5.18, 11.38], [0.0, 4.15, 12.85], [-1.8, 5.19, 13.59], [-1.8, 3.11, 14.32], [-1.8, 5.19, 15.79], [-1.8, 3.11, 16.52], [0.0, 4.15, 17.25], [-1.8, 3.11, 18.72], [0.0, 4.15, 19.45], [-1.8, 5.19, 20.19], [-10.76, 4.2, 21.71], [-1.79, 5.23, 22.38], [-1.79, 3.07, 23.01], [-1.88, 5.14, 24.47], [-1.78, 3.14, 25.21], [-0.76, 4.4, 26.59], [-1.99, 5.72, 50.66], [-3.58, 3.85, 50.5], [-6.97, 0.85, 48.65], [-0.26, 4.87, 48.91], [-2.73, 1.47, 49.14], [-5.31, 5.01, 49.15], [-3.97, 0.11, 47.54], [-6.46, 3.28, 47.78], [-1.08, 2.71, 47.77], [-9.16, 6.11, 47.55], [-2.47, 4.54, 46.23], [-5.33, 1.63, 46.03], [-7.87, 4.5, 46.21], [-10.53, 1.45, 46.18], [-9.2, 2.99, 44.84], [-1.12, 0.06, 44.7], [-6.51, 5.92, 44.7], [-3.81, 2.99, 44.56], [-7.84, 1.44, 43.22], [-10.57, 4.55, 43.22], [-2.48, 1.43, 43.23], [-5.15, 4.55, 43.22], [-3.81, 6.1, 41.89], [-6.51, 3.17, 41.75], [-1.12, 2.81, 41.75], [-9.2, 6.11, 41.61], [-2.45, 4.55, 40.28], [-5.18, 1.44, 40.27], [-7.87, 4.55, 40.28], [-10.54, 1.44, 40.27], [-9.2, 2.99, 38.94], [-1.12, 0.06, 38.8], [-6.51, 5.92, 38.8], [-3.81, 2.99, 38.66], [-7.84, 1.44, 37.33], [-10.57, 4.55, 37.32], [-2.48, 1.43, 37.33], [-5.15, 4.55, 37.32], [-3.81, 6.1, 35.99], [-6.51, 3.17, 35.85], [-1.12, 2.81, 35.85], [-9.2, 6.11, 35.71], [-2.45, 4.55, 34.38], [-5.18, 1.44, 34.38], [-7.87, 4.55, 34.38], [-10.54, 1.44, 34.38], [-9.2, 2.99, 33.04], [-1.12, 0.06, 32.9], [-6.51, 5.92, 32.9], [-3.81, 2.99, 32.76], [-7.83, 1.43, 31.38], [-0.25, 4.13, 31.54], [-2.53, 1.4, 31.4], [-5.06, 4.6, 31.44], [-3.65, 5.99, 30.0], [-6.32, 3.23, 29.98], [-1.36, 2.62, 29.68], [-9.62, 5.92, 30.49], [-2.25, 4.54, 28.0], [-4.98, 1.44, 28.48], [-8.13, 4.61, 29.11], [-10.77, 0.84, 28.61], [-8.94, 2.39, 27.99], [-7.3, 0.44, 27.91]], "largest_force_eV_per_A": 0.028}, "notes_on_the_results": {"known_limit": "An outer plane is only partly filled on MgGeAs₂(100) (which keeps As₂ of a plane of As₄). Such a face's bare levels may be far from a real surface's, and so may the line-up where the crystals hardly bond. The comparison with measurements didn't count these among its partly filled polar planes. Where a line on other endings gives only their values, their warnings weren't printed. Such an ending may have a field, charge in its bands, next to no gap or rearranged atoms, as about half of those in a test of junctions did. Our DFT code often warns that a k-mesh, which is shifted off Γ, lacks the crystal's symmetry. For 107 bulk crystals with that warning, the HSE06 gaps were within 0.1 eV of VASP's. Its effect on the slabs is untested. ", "warnings": ["The interface has rearranged, moving an atom of As in MgGeAs₂ by 1.4 Å. The work includes that, and another search could end elsewhere."]}, "run_times": ["structure search with the learned potential PET-MAD and D3 (190 atoms): 472 s on 16 vCPUs (AMD EPYC).", "r²SCAN+rVV10 potentials and edges of a bulk crystal in our DFT code, 2 runs (3 to 8 atoms): 3 to 6 s each on 16 vCPUs (AMD EPYC).", "HSE06 band edges of a bulk crystal in our DFT code, 2 runs (3 to 8 atoms): 7 to 21 s each on 16 vCPUs (AMD EPYC, Intel Xeon).", "r²SCAN+rVV10 relaxation of a slab in our DFT code, 5 runs (64 to 190 atoms): 86 to 1,158 s each on 16 vCPUs (AMD EPYC, Intel Xeon).", "r²SCAN+rVV10 single point of a slab in our DFT code, 5 runs (64 to 190 atoms): 39 to 257 s each on 16 vCPUs (AMD EPYC, Intel Xeon)."]}